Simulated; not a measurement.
{"formula": "VMn5Si2", "space_group": "R-3m", "property": "Bader charges", "method": {"name": "r²SCAN, with Bader's analysis of the density", "program": "our DFT code", "known_error": "In our tests on over 100 crystals, our DFT code's and VASP's mean charges of an element differed by 0.01 e in the median, and by about 0.3 e at most, in perchlorates, where our DFT code's match a calculation with all the electrons."}, "notes": ["Sites are numbered by element in the order of the structure's list, and are given only where an element's atoms differ by 0.05 e or more.", "A Bader charge is not an oxidation state: in a salt it's usually smaller, and in an alloy it also counts how the atoms share the space.", "Our own script averages the atoms' charges, and gives any maximum of the density on a bond between two like atoms of a non-metal or metalloid to those atoms.", "Electrons between the atoms, as in an electride, count as an atom's unless the density has a maximum there.", "The remaining notes are on the crystal's structure and ground state.", "r²SCAN can give a metal moments that are too large, or that the real one lacks, and can choose the wrong order.", "r²SCAN's large moments on Mn made several metals' volumes over 5% too large in our tests."], "values": {"mean_charges_e": {"V": 0.96, "Mn": -0.03, "Si": -0.41}, "charges_of_unlike_sites_e": {"Mn1": 0.43, "Mn2": -0.07, "Mn3": -0.21}, "mean_basin_volumes_Å3": {"V": 9.1, "Mn": 10.9, "Si": 12.9}}, "structure": {"cell": {"a": 3.983, "c": 19.523}, "sites": [["V", "3a", 0, 0, 0], ["Mn", "3b", 0, 0, 0.5], ["Mn", "6c", 0, 0, 0.126], ["Mn", "6c", 0, 0, 0.376], ["Si", "6c", 0, 0, 0.2517]], "relaxed_in": "r²SCAN", "starting_structure": "a guess, made by putting other elements into another crystal's structure, and relaxing or resizing it with learned potentials"}, "ground_state": {"method": "r²SCAN", "program": "our DFT code", "energy_above_hull_meV_per_atom": 27, "magnetic_order": "ferrimagnetic"}, "run_times": {"this_property": ["Our DFT code, r²SCAN single point with Bader charges (8 atoms, 1,350 k-points, spin-polarised): 34 s on 16 vCPUs (AMD EPYC)."]}}